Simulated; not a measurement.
{"formula": "BaHf3N4", "space_group": "P6_3/mmc", "property": "plasma frequency and Fermi velocity", "method": {"name": "r²SCAN", "program": "The DFT code and BoltzTraP2 26.3.1", "known_error": "In our tests on 28 metals, its plasma frequencies missed the measured ones by 13% in the median and were mostly too high, most of all in the magnets Fe and FeSn, at 1.7 and 2.6 times the measured."}, "notes": ["BoltzTraP2 interpolated the bands from 616 irreducible k-points. The sums over the Fermi surface are at 300 K, without spin–orbit coupling. The plasma frequency is Drude's, unscreened. All electrons are taken to have one mean free path λ, which isn't calculated. Correlations that make electrons heavier are left out."], "structure": {"cell": {"a": 3.272, "c": 23.224}, "sites": [["Ba", "2c", "1/3", "2/3", 0.25], ["Hf", "2a", 0, 0, 0], ["Hf", "4f", "1/3", "2/3", 0.6141], ["N", "4e", 0, 0, 0.1605], ["N", "4f", "1/3", "2/3", 0.0554]], "relaxed_in": "r²SCAN", "starting_structure": "a guess, made by putting other elements into a known structure and scaling its cell"}, "values": {"plasma_frequency_eV": 5.12, "rms_fermi_velocity_1e5_m_per_s": 7.18, "resistivity_times_mean_free_path_1e-16_ohm_m2": 14.2, "lowest_plasma_frequency_eV": 4.48, "highest_plasma_frequency_eV": 5.41, "resistivity_times_mean_free_path_along_best_axis_1e-16_ohm_m2": 12.5, "resistivity_times_mean_free_path_along_worst_axis_1e-16_ohm_m2": 20.0}, "ground_state": {"method": "r²SCAN", "program": "dft", "energy_above_hull_meV_per_atom": 64, "magnetic_order": "none"}, "notes_on_the_results": {"notes": ["The plasma frequency is 5.41 eV in the ab plane and 4.48 along c, with a root mean square of 5.12. On their own k-mesh, these sums have 0.26 states per eV and atom at the Fermi level.", "The resistivity times λ is 12.5 × 10⁻¹⁶ Ω m² in the ab plane and 20.0 along c, with a harmonic mean of 14.2."]}, "run_times": {"this_property": ["r²SCAN single point with band energies, 7 runs (16 atoms, 288 k-points): from 19 s (bands at 48 k-points) to 1.9 min (bands at 320 k-points) on 16 vCPUs, summing to 5.3 min.", "BoltzTraP2, band interpolation and Boltzmann transport, 4 runs (16 atoms, 6 bands): from 6 s (88 irreducible k-points) to 9 s (616 irreducible k-points) on 4 vCPUs (AMD EPYC), summing to 28 s.", "Together these used 86 vCPU-minutes."]}}